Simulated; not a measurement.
{"film": "amorphous In–Zn oxide (In:Zn = 1:5)", "defect": "one added Cl", "series": "Added Cl atoms in amorphous In–Zn oxide (In:Zn = 1:5), from site to site", "method": "Plane-wave PAW DFT in our DFT code, at the one k-point (¼, ¼, ¼) and at the film's own fixed lattice. r²SCAN found the structures, with the middle of a smooth cutoff at 330 eV in the searches and then at 540 eV. HSE06, DD-PBE0 and HISS are single points at those structures, at 510 eV. DD-PBE0 has 1/ε∞ = 0.253 of exact exchange, by the film's calculated ε∞, and HISS is a double range-separated hybrid. An even number of electrons was relaxed without spin, and then tested for a lower magnetic state in r²SCAN, but not in the hybrids. \"HSE06, relaxed\" is no single point, but has each structure converged again in HSE06. At each charge DFT relaxed starting structures about the site. Where a first round of those gave a form of the wanted sort, with an even number of electrons, a learned potential proposed more. The lowest form of that sort was taken, which needn't be the lowest in the cell. Where hops were searched, it then settled, step by step, into any lower minimum that it reaches with its charge kept, either over less than 0.2 eV or, if that minimum is no hop away, by a way no higher than its lowest hop. The film wasn't annealed about it. Only the ion Cl⁻ was searched, between the film's atoms or in the place of an O that it pushes out. The first starts lay within about 3.5 Å of the chosen O, and were followed wherever they relaxed to. A hop moves the defect by over 1.5 Å, or changes which anions are bonded to each other. It keeps its charge all the way, and in r²SCAN has a barrier back of at least 0.15 eV. Ways on which the charge leaves for a band weren't aimed at, and don't count. A move of under 2.5 Å counts only if the ion both loses a metal and gains one. Changing places with an O was hardly searched. A hop may only cross the void that it's in, and leaving that can take several times as much, so the lowest doesn't show how mobile it is. A hop's barrier is r²SCAN's highest saddle over the start, with no zero-point energy or correction for images. Where it has several, those within 0.1 eV of that one were tested too, and some lower ones, as where its prefactor is large. Its rate adds the waiting time over any of them that lengthens the wait by a quarter or more in some method. An untested one may still be the slowest. A rate is along that one way, and counts no time in any minimum but the start. A hop's end may fall further. A single hop may be undone, so these aren't the activation energies of diffusion. Climbing-image nudged elastic bands (NEBs) ran towards the likeliest neighbouring minima. A saddle was sought at each hump, and any that converged was relaxed down both sides, until saddles, or NEBs with no hump, joined the two ends, or a few rounds had run. The lowest hops found are given, with each sort of end in turn. Rates are from harmonic transition-state theory with quantum modes and no thermal expansion, times Skodje and Truhlar's tunnelling factor for a parabolic barrier. A prefactor is one saddle's rate divided by exp(−barrier/kT), so it includes the zero-point energy, which the barrier leaves out. Every method's rate has r²SCAN's prefactor, in which any other mode within 15 cm⁻¹ of zero counts as 15. The modes are the whole cell's, at the lower cutoff. Structures and charges are r²SCAN's. A way that was still unjoined after a few rounds of NEBs was dropped, unless those put it under every joined hop, in which case more were run. In, Ga and Zn count as bonded to O, F or N within 2.65, 2.35 and 2.5 Å, and to Cl within 0.35 more. Two anions are bonded within 2.1 Å, or 2.3 with Cl. A metal's count of O leaves out an added O₂. Its bond to O is broken or made if it passes that length by 0.15 Å on both sides.", "film's_making": "The film is modelled by 6 cubic, periodic and stoichiometric cells of 150 atoms, with no surface and no hydrogen of their own. A learned potential cooled each from a melt, at 30 K/ps from 1,900 to 700 K, at no pressure. Most compositions were cooled more slowly, but those like this one then tend to crystallise. 2 more of this film's cells were dropped for beginning to crystallise. r²SCAN relaxed the cells to zero pressure, though a cube keeps a shear stress of about 1 GPa, and aged them: it put a vacancy (neutral, and +2) or a proton at each O, or a hydride beside each metal atom, relaxed, undid that and relaxed again, and kept any form that was over 0.04 eV lower with no O–O or metal–metal bond. A wider search can still find lower ones. A sputtered or ALD film isn't made so, and its structure may differ.", "known_errors": "At 14 sites of seven such defects in two compositions, r²SCAN's search was repeated with about twice the starts and paths. Two, of F and Cl in an O's place, found lower starts and hadn't ended. Of the others' 14 lowest barriers, eight stayed within 0.05 eV, and six fell, by 3 to 23%, so a lower hop is often missed. Converged again in cells four times as large, in r²SCAN at the lower cutoff, 13 barriers moved by 0.06 eV (root mean square; 4% of their mean), and one of them by about 20%. Another, which moves 26 atoms, didn't converge there. At the same structures, 94 r²SCAN barriers, none of them O₂'s, differed in VASP by 0.05 eV (root mean square; 4% of their mean), and the oxide ion's by 9%. Against the RPA at the same structures, 131 barriers of F, Cl, N₂ and the oxide ion differed by 8% in r²SCAN, 4% in HSE06, 5% in DD-PBE0 and 14% in HISS (root mean squares, over their mean of 1.3 eV). These defects' prefactors weren't tested, and nor was the harmonic approximation.", "lab_check": "We know of no measured barrier or rate that is surely this defect's, so these values are unchecked.", "cell": {"atoms": "In12 Zn60 O78", "side_Å": 12.22, "film's_density_g/cm³": 5.92}, "site": "cell 6, site 120, an O that was chosen at random, apart from its cell's others", "charges": [{"charge": "−1", "start": {"it_is": "a chloride ion", "its_anions": [{"atom": "Cl", "its_metals_(and_how_many_O_each_has)": "Zn at 2.45 Å (4 O), Zn at 2.46 Å (4 O), Zn at 2.51 Å (3 O), In at 2.73 Å (4 O)", "Bader_charge_e": -0.69}]}, "search": "21 relaxations at neighbouring places, 35 NEBs and 32 saddles, some of which may be the same", "hops": [{"hop": "Cl moves to another place", "its_move_Å": 3.01, "its_metals": {"kept": "none", "lost": "InZn3", "gained": "InZn3"}, "saddles_on_the_way": 2, "film's_change": {"furthest_move": "Cl by 3.01 Å", "move_over_0.5_Å": "1 Cl, 5 O, 1 In and 4 Zn", "bonds_broken": "3 In–O and 4 Zn–O", "bonds_made": "2 In–O and 4 Zn–O"}, "saddle": {"its_unstable_mode_moves_most": "Cl", "its_anions": [{"atom": "Cl", "its_metals_(and_how_many_O_each_has)": "Zn at 2.26 Å (4 O), Zn at 2.38 Å (4 O), Zn at 2.80 Å (4 O), In at 2.87 Å (5 O)", "Bader_charge_e": -0.68}], "atoms_within_3.5_Å_of_the_moving_Cl_xyz": "Cl 0.00 0.00 0.00; Zn 0.52 1.82 -1.23; Zn 0.06 -2.37 -0.16; O -0.95 2.54 0.09; Zn -0.11 2.11 1.84; O -1.46 -2.16 1.10; In 2.02 -0.07 2.04; O 0.02 -1.87 -2.20; O 0.14 0.33 2.89; Zn -1.42 -0.81 2.45; O 1.36 -2.22 1.41; O 2.33 0.51 -1.81; Zn -1.28 -0.38 -2.69; O -0.07 1.30 -3.01; In 2.05 -1.48 -2.25; O 1.94 2.15 1.75", "imaginary_wavenumber_cm⁻¹": 44}, "end": {"it_is": "a chloride ion", "its_anions": [{"atom": "Cl", "its_metals_(and_how_many_O_each_has)": "Zn at 2.26 Å (3 O), Zn at 2.51 Å (4 O), In at 2.59 Å (5 O), Zn at 2.80 Å (4 O)", "Bader_charge_e": -0.68}]}, "end_over_the_start_eV": {"r²SCAN": 1.0, "HSE06": 1.11, "DD-PBE0": 1.11, "HISS": 1.33, "HSE06, relaxed": 1.11}, "barrier_eV": {"r²SCAN": 1.34, "HSE06": 1.45, "DD-PBE0": 1.46, "HISS": 1.79, "HSE06, relaxed": 1.45}, "barrier's_range_across_methods": {"eV": 0.44, "percent_of_their_mean": 30}, "zero-point_change_eV": -0.11, "rates": {"100 °C": {"prefactor_THz": 1500.0, "log10_of_the_rate_per_second": {"r²SCAN": -3.0, "HSE06": -4.4, "DD-PBE0": -4.5, "HISS": -9.0, "HSE06, relaxed": -4.4}, "range_in_decades": 6.0}, "250 °C": {"prefactor_THz": 960.0, "log10_of_the_rate_per_second": {"r²SCAN": 2.1, "HSE06": 1.0, "DD-PBE0": 0.9, "HISS": -2.2, "HSE06, relaxed": 1.0}, "range_in_decades": 4.3}, "400 °C": {"prefactor_THz": 810.0, "log10_of_the_rate_per_second": {"r²SCAN": 4.9, "HSE06": 4.1, "DD-PBE0": 4.0, "HISS": 1.5, "HSE06, relaxed": 4.0}, "range_in_decades": 3.3}}}, {"hop": "Cl changes places with an O", "its_move_Å": 3.05, "its_metals": {"kept": "Zn", "lost": "InZn2", "gained": "InZn3"}, "saddles_on_the_way": 3, "film's_change": {"furthest_move": "Cl by 3.05 Å", "move_over_0.5_Å": "1 Cl, 9 O, 9 Zn and 1 In", "bonds_broken": "3 In–O and 7 Zn–O", "bonds_made": "1 In–O and 10 Zn–O"}, "saddle": {"its_unstable_mode_moves_most": "O", "its_anions": [{"atom": "Cl", "its_metals_(and_how_many_O_each_has)": "Zn at 2.22 Å (3 O), Zn at 2.45 Å (3 O), Zn at 2.55 Å (4 O)", "Bader_charge_e": -0.66}], "moving_O's_metals": "Zn at 1.87 Å (4 O), Zn at 1.91 Å (4 O), Zn at 1.95 Å (4 O), Zn at 2.38 Å (5 O)", "atoms_within_3.5_Å_of_the_moving_O_xyz": "O 0.00 0.00 0.00; Zn -1.49 1.03 0.47; Zn -0.18 -1.65 -0.94; Zn 1.92 0.09 0.33; Zn 0.73 1.44 -1.75; O 1.97 -0.17 -1.66; Cl 0.67 0.72 2.46; O -1.24 1.88 -1.58; O -0.85 -0.88 -2.61; O -1.76 -2.66 -0.26; O 2.51 1.99 0.58; Zn -2.56 0.25 -2.04; O -3.28 0.43 -0.02; Zn 0.98 2.91 1.39; O 1.25 -3.09 -0.46; O -1.96 1.52 2.45", "imaginary_wavenumber_cm⁻¹": 78}, "end": {"it_is": "a chloride ion", "its_anions": [{"atom": "Cl", "its_metals_(and_how_many_O_each_has)": "Zn at 2.21 Å (3 O), Zn at 2.29 Å (3 O), Zn at 2.74 Å (4 O), Zn at 2.83 Å (4 O), In at 2.92 Å (6 O)", "Bader_charge_e": -0.66}]}, "end_over_the_start_eV": {"r²SCAN": 1.53, "HSE06": 1.61, "DD-PBE0": 1.62, "HISS": 1.87}, "barrier_eV": {"r²SCAN": 1.78, "HSE06": 1.9, "DD-PBE0": 1.91, "HISS": 2.2, "HSE06, relaxed": 1.9}, "barrier's_range_across_methods": {"eV": 0.42, "percent_of_their_mean": 22}, "zero-point_change_eV": -0.13, "rates": {"100 °C": {"prefactor_THz": 17000.0, "log10_of_the_rate_per_second": {"r²SCAN": -7.8, "HSE06": -9.4, "DD-PBE0": -9.5, "HISS": -13.5, "HSE06, relaxed": -9.4}, "range_in_decades": 5.7}, "250 °C": {"prefactor_THz": 12000.0, "log10_of_the_rate_per_second": {"r²SCAN": -1.1, "HSE06": -2.2, "DD-PBE0": -2.3, "HISS": -5.1, "HSE06, relaxed": -2.2}, "range_in_decades": 4.1}, "400 °C": {"prefactor_THz": 10000.0, "log10_of_the_rate_per_second": {"r²SCAN": 2.7, "HSE06": 1.8, "DD-PBE0": 1.7, "HISS": -0.5, "HSE06, relaxed": 1.8}, "range_in_decades": 3.2}}, "notes": ["At the end, relaxing in HSE06 led to another structure, with a move of 0.8 Å, so that has no value.", "Its prefactor is unusually large, as the modes are much softer at the saddle. The harmonic rate may be too high, or another of its saddles may limit it.", "Much of the cell rearranges on the way, so its barrier and prefactor may depend strongly on the cell's size."]}], "barriers_of_the_other_hops_that_were_found,_in_r²SCAN_at_the_lower_cutoff_eV": [2.26, 2.51, 2.52, 2.82], "notes": ["r²SCAN's search also met a minimum 0.18 eV under the start, with the defect 1.5 Å away and 49 of the atoms moved by over 0.5 Å. That may be a gain of the film's own."]}], "note_on_the_runs": "A run of rough relaxations has up to four, with the time of all and the steps of the longest.", "run_times": ["rough r²SCAN relaxations of a search, in our DFT code, 6 runs (151 atoms): 79 to 1,592 s each on 4 vCPUs (AMD EPYC, Intel Xeon).", "rough r²SCAN bands, with their saddles and descents, in our DFT code, 35 runs (151 atoms): 167 to 4,260 s each on 4 vCPUs (AMD EPYC, AMD EPYC 9755, Intel Xeon).", "r²SCAN saddle search and single point, in our DFT code, 2 runs (151 atoms): 197 to 294 s each on 8 vCPUs (AMD EPYC 9755).", "single points in HSE06, DD-PBE0, HISS, with the search for lower states, in our DFT code, 4 runs (151 atoms): 36 to 56 s each on one H100.", "HSE06 saddle search and single point, in our DFT code, 2 runs (151 atoms): 25 to 26 s each on one H100.", "r²SCAN relaxation and single point, in our DFT code, 2 runs (151 atoms): 163 to 208 s each on 8 vCPUs (AMD EPYC 9755).", "HSE06 relaxation and single point, in our DFT code, 2 runs (151 atoms): 28 to 31 s each on one H100.", "the whole cell's rough r²SCAN force constants, by finite differences, in our DFT code, 4 runs (151 atoms): 138 to 157 s each on one H100.", "single points in r²SCAN, HSE06, DD-PBE0, HISS, with the search for lower states, in our DFT code, 2 runs (151 atoms): 39 s each on one H100."]}